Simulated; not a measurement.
{"material": "R-3m KLuS₂(10-14) on I4mm Pb₂ZrTiO₆(110) [perovskite (100)]", "family": "junctions of semiconductors and insulators", "design": {"substrate": "Pb2ZrTiO6", "film": "KLuS2", "fit": 1}, "method": "One abrupt interface between two stoichiometric slabs in vacuum, at 0 K, with the film strained to the substrate. Indices are on the axes of each space group's standard setting. Each crystal was relaxed beforehand in r²SCAN+rVV10 in VASP. The learned potential PET-MAD ranked its faces and endings, and with D3 chose the arrangement, and but for magnetic metals and some other magnets set the film's thinning and inner displacements and each slab's far face, which DFT holds as they are. r²SCAN+rVV10 in our DFT code (PAW, 480 eV, dipole correction) relaxed up to 6 Å on each side of the interface, and the same atoms of each slab alone, for up to three pairs of endings. The values are those of the pair with the highest work of separation less the cost of its two cuts, which is the potential's less what the bare slabs gain in DFT. Band edges are those of the unstrained bulk crystals in HSE06, plus any spin–orbit shift, lined up by the atoms' potentials in each slab's middle, and followed to the interface along any field there. The spin–orbit shifts of Pb₂ZrTiO₆ are HSE06's own, on that build. They're how far the whole zone's edges move, against the mean potential, when the coupling is turned on. The spin–orbit shifts of KLuS₂ are from r²SCAN in VASP.", "check_against_measurements": {"summary": "The valence offsets were compared with published measurements on 103 pairs, whatever face was measured, and the conduction offsets on 40, many of them derived from measured gaps. They were 0.91 and 0.93 eV off (root mean square). Half of the valence offsets were within 0.38 eV, but 19 missed by over 1 eV, and the worst by 3.9 eV. Sorted afterwards, those with a face that is said to be made neutral by a partly filled plane, or with a warning of a field, did no better than predicting no change, and those with a gap of over 6 eV were about 1.2 eV off. The work and the dipole are unchecked. About a fifth of the library was added after this comparison: most of its magnets, ordered alloys and semimetals, every crystal of over 24 atoms, and those with Pr, Nd or a noble gas.", "properties": {"valence offset": {"bar": "missed, with a mean error in a change of 0.92 eV, against a bar of 0.35 and 1.76 for predicting no change", "least_change_taken_as_resolved": "0.95 eV"}, "conduction offset": {"bar": "missed, with a mean error in a change of 0.70 eV, against a bar of 0.35 and 1.42 for predicting no change", "least_change_taken_as_resolved": "0.95 eV"}}}, "known_limit": "Where our DFT code holds a lanthanide's 4f shell in the core, it uses pslibrary's PAW files with an added f projector. That projector was set by agreement with VASP, so a repeat in VASP isn't wholly independent. Our DFT code often warns that a k-mesh, which is shifted off Γ, lacks the crystal's symmetry. For 107 bulk crystals with that warning, the HSE06 gaps were within 0.1 eV of VASP's. Its effect on the slabs is untested.", "warnings": ["The 4f electrons of Lu are held in the core, as for a trivalent atom, by pslibrary's PAW files with an added f projector that was set by agreement with VASP.", "Pb₂ZrTiO₆ is a small ordered cell, which stands for a crystal whose mixed atoms are usually disordered. Its gap and band edges may differ from a random one's by a few tenths of an eV.", "Nothing tests how far the two crystals would react in time, or whether this interface could be grown. Other faces, endings or oxygen contents can give very different values."], "caution": "Some of these results are doubtful; see the notes after them.", "substrate": {"formula": "Pb2ZrTiO6", "space_group": "I4mm", "lattice_lengths_A": [5.683, 5.683, 8.287], "face": "(110)", "cells_in_the_ending": 1, "outer_planes_before_relaxing": "ZrTiO₄, Pb₂O₂ at 2.0 Å", "on_the_relaxed_bare_face": "each element's outermost atom lies at a depth of 0.0 Å for O, 0.3 Å for Zr, 0.3 Å for Ti and 1.6 Å for Pb", "hse06_gap_eV": 3.11, "r2scan_rvv10_gap_without_spin_orbit_coupling_eV": 2.58, "spin_orbit_coupling_included": true, "bare_ionisation_energy_eV": 6.21, "bare_electron_affinity_eV": 3.09}, "film": {"formula": "KLuS2", "space_group": "R-3m", "lattice_lengths_A": [3.928, 3.928, 21.756], "face": "(10-14)", "cells_in_the_ending": 1, "outer_planes_before_relaxing": "KLuS, S at 0.4 Å, KLuS at 3.0 Å", "on_the_relaxed_bare_face": "each element's outermost atom lies at a depth of 0.0 Å for K, 0.0 Å for S and 0.5 Å for Lu", "note": "The lattice lengths are the unstrained crystal's, and the bare levels the strained film's.", "hse06_gap_eV": 3.28, "r2scan_rvv10_gap_without_spin_orbit_coupling_eV": 2.74, "spin_orbit_coupling_included": true, "bare_ionisation_energy_eV": 5.3, "bare_electron_affinity_eV": 2.02}, "fit": "2 cells of KLuS₂(10-14) on 2 of Pb₂ZrTiO₆(110), with [1-210] along [1-10], in 66.6 Å² and 156 atoms; the film is strained by +2.3% and −3.1% in the plane and +0.5% along its normal", "values": {"valence_offset_eV": 1.28, "conduction_offset_eV": 1.45, "work_of_separation_J_per_m2": 1.55, "shortest_distance_across_A": 2.31, "interface_dipole_eV": 0.38, "alignment": "staggered (type II), with the lower conduction edge in Pb₂ZrTiO₆ and the higher valence edge in KLuS₂"}, "standard_errors": {}, "definitions": {"valence_offset_eV": "The film's valence edge less the substrate's.", "conduction_offset_eV": "The film's conduction edge less the substrate's.", "work_of_separation_J_per_m2": "The energy to part the interface into two relaxed slabs, with the film still strained.", "shortest_distance_across_A": "The shortest distance between an atom of the substrate and one of the film.", "interface_dipole_eV": "How far joining raises the film's levels against the substrate's, from where a common vacuum level puts them."}, "search": ["the learned potential PET-MAD, with D3's dispersion, relaxed 32 placings of 2 pairs of endings, and has a work of separation of 1.55 J/m² for this one", "Pb₂ZrTiO₆ ends, before relaxing and in one cell of its face, in ZrTiO₄, Pb₂O₂ at 2.0 Å", "KLuS₂ ends, before relaxing and in one cell of its face, in KLuS, S at 0.4 Å, KLuS at 3.0 Å", "Pb₂ZrTiO₆'s indices are on its ordered cell's axes, and its (110) is the (100) face of its parent perovskite"], "other_endings": ["in the same DFT with Pb₂ZrTiO₆ ending in Pb₂O₂, ZrTiO₄ at 2.1 Å, which ranks 0.66 J/m² behind: valence offset +0.91 eV, conduction offset +1.08 eV, dipole +0.61 eV and work of separation 0.93 J/m², with a bare ionisation energy of 5.60 eV for Pb₂ZrTiO₆ and Lu–O nearest across (its joined cell's furthest atom, of O, moved 0.38 Å)"], "bonding": "shortest distance across 2.31 Å (Lu–O, the film's atom first); contacts within 1.17 times their covalent radii and 0.7 Å of both atoms' shortest: Lu–O 6.0 per nm² at 2.31–2.38 Å, S–Ti 3.0 per nm² at 2.39–2.52 Å, S–Zr 3.0 per nm² at 2.50–2.56 Å, K–O 6.0 per nm² at 2.84–3.10 Å", "structure": {"cell_A": [[5.595, 5.769, 0.0], [-5.949, 5.769, 0.0], [0.0, 0.0, 51.2]], "symbols": "O Pb Pb O Zr Ti O O O O O Pb Pb O Zr Ti O O O O O Pb Pb O Zr Ti O O O O O Pb Pb O Zr Ti O O O O O Pb Pb O Zr Ti O O O O O Pb Pb O Zr Ti O O O O O Pb Pb O Zr Ti O O O O O Pb Pb O Zr Ti O O O O O Pb Pb O Zr Ti O O O O O Pb Pb O Zr Ti O O O O S K Lu S S K Lu S S K Lu S S K Lu S S K Lu S S K Lu S S K Lu S S K Lu S S K Lu S S K Lu S S K Lu S S K Lu S S K Lu S S K Lu S", "substrate_atoms": 100, "positions_from_the_learned_potential_A": [[-1.15, 7.33, 6.61], [-1.85, 9.63, 6.71], [1.29, 1.42, 6.64], [1.71, 3.7, 6.74], [-1.45, 6.9, 8.6], [1.47, 4.09, 8.56], [-2.52, 8.63, 8.66], [-0.03, 5.16, 8.5], [2.82, 5.53, 8.53], [0.63, 2.26, 8.7], [1.75, 3.92, 10.57], [-4.52, 7.1, 10.72], [-1.76, 9.86, 10.66], [-1.23, 6.88, 10.69], [1.51, 4.14, 12.65], [-1.45, 7.01, 12.65], [0.11, 5.5, 12.65], [-2.77, 8.28, 12.65], [0.28, 2.45, 12.65], [3.16, 5.42, 12.65], [-1.26, 6.82, 14.6], [-1.7, 10.05, 14.66], [-4.5, 7.16, 14.66], [1.72, 3.93, 14.72], [-1.47, 7.02, 16.67], [1.52, 4.12, 16.67], [-2.87, 8.38, 16.67], [0.2, 5.4, 16.67], [3.07, 5.33, 16.67], [0.36, 2.53, 16.67], [1.72, 3.93, 18.62], [-4.5, 7.16, 18.68], [-1.7, 10.05, 18.68], [-1.26, 6.82, 18.74], [1.5, 4.16, 20.68], [-1.44, 7.01, 20.68], [0.1, 5.51, 20.64], [-2.81, 8.26, 20.75], [0.28, 2.45, 20.66], [3.18, 5.41, 20.71], [-1.33, 6.74, 22.64], [-1.6, 10.08, 22.61], [-4.43, 7.05, 22.43], [1.59, 3.96, 22.77], [-1.55, 7.07, 24.68], [1.63, 4.13, 24.64], [-3.13, 8.25, 24.75], [0.53, 5.75, 24.76], [3.2, 5.21, 24.64], [-0.12, 3.0, 24.88], [-0.97, 1.56, 6.61], [-1.67, 3.86, 6.71], [1.12, 7.19, 6.64], [1.54, 9.47, 6.74], [4.32, 6.9, 8.6], [1.3, 9.86, 8.56], [-2.34, 2.86, 8.66], [-0.21, 10.93, 8.5], [-2.96, 5.53, 8.53], [0.45, 8.03, 8.7], [-4.03, 3.92, 10.57], [1.26, 7.1, 10.72], [-1.59, 4.09, 10.66], [-1.05, 1.11, 10.69], [1.33, 9.91, 12.65], [4.32, 7.01, 12.65], [-0.07, 11.27, 12.65], [3.0, 8.28, 12.65], [0.1, 8.22, 12.65], [-2.62, 5.42, 12.65], [4.51, 6.82, 14.6], [-1.53, 4.28, 14.66], [1.27, 7.16, 14.66], [1.54, 9.7, 14.72], [4.31, 7.02, 16.67], [1.34, 9.89, 16.67], [2.9, 8.38, 16.67], [0.03, 11.17, 16.67], [-2.7, 5.33, 16.67], [0.18, 8.3, 16.67], [1.54, 9.7, 18.62], [1.27, 7.16, 18.68], [-1.53, 4.28, 18.68], [4.51, 6.82, 18.74], [1.38, 9.84, 20.7], [-1.3, 1.27, 20.67], [-5.6, 5.5, 20.8], [3.0, 8.28, 20.63], [0.03, 8.27, 20.67], [-2.63, 5.43, 20.64], [-1.08, 1.12, 22.64], [-1.44, 4.28, 22.74], [1.33, 7.1, 22.92], [-3.93, 3.99, 22.78], [-1.19, 1.22, 24.69], [1.3, 9.92, 24.68], [2.62, 7.95, 24.77], [-5.41, 5.58, 24.7], [-2.41, 5.1, 24.79], [-0.03, 8.52, 24.58], [-5.85, 5.73, 44.59], [-2.72, 5.5, 44.59], [0.31, 2.55, 44.15], [-2.41, 2.4, 44.17], [0.26, 2.6, 41.58], [-5.4, 5.29, 41.5], [-2.47, 2.44, 41.49], [-2.34, 5.12, 41.29], [-2.39, 2.38, 38.8], [0.67, 2.19, 38.58], [-2.3, 5.07, 38.58], [-5.01, 4.88, 38.37], [-2.24, 5.04, 35.9], [-1.98, 1.96, 35.68], [-4.95, 4.85, 35.68], [1.09, 1.77, 35.47], [-4.9, 4.81, 33.0], [-1.84, 4.62, 32.78], [1.14, 1.74, 32.78], [-1.57, 1.55, 32.57], [1.22, 1.66, 30.13], [-4.43, 4.34, 29.97], [-1.51, 1.5, 29.91], [-1.34, 4.13, 29.55], [4.19, 7.12, 27.25], [-1.48, 9.86, 26.95], [1.47, 6.98, 26.56], [-3.98, 3.88, 27.05], [-3.06, 8.61, 44.59], [0.07, 8.38, 44.59], [3.11, 5.43, 44.15], [0.38, 5.28, 44.17], [3.05, 5.49, 41.58], [-2.6, 8.17, 41.5], [0.33, 5.33, 41.49], [0.46, 8.01, 41.29], [0.41, 5.26, 38.8], [3.47, 5.07, 38.58], [0.5, 7.96, 38.58], [-2.21, 7.77, 38.37], [0.55, 7.92, 35.9], [0.82, 4.85, 35.68], [-2.15, 7.73, 35.68], [3.88, 4.66, 35.47], [-2.1, 7.7, 33.0], [0.96, 7.51, 32.78], [3.94, 4.62, 32.78], [1.23, 4.43, 32.57], [4.02, 4.54, 30.13], [-1.63, 7.22, 30.03], [1.3, 4.39, 29.87], [1.46, 7.03, 29.59], [1.43, 4.3, 27.2], [-4.28, 7.0, 27.01], [-1.27, 4.12, 26.59], [-1.16, 6.79, 27.15]], "relaxed_positions_A": [[-1.15, 7.33, 6.61], [-1.85, 9.63, 6.71], [1.29, 1.42, 6.64], [1.71, 3.7, 6.74], [-1.45, 6.9, 8.6], [1.47, 4.09, 8.56], [-2.52, 8.63, 8.66], [-0.03, 5.16, 8.5], [2.82, 5.53, 8.53], [0.63, 2.26, 8.7], [1.75, 3.92, 10.57], [-4.52, 7.1, 10.72], [-1.76, 9.86, 10.66], [-1.23, 6.88, 10.69], [1.51, 4.14, 12.65], [-1.45, 7.01, 12.65], [0.11, 5.5, 12.65], [-2.77, 8.28, 12.65], [0.28, 2.45, 12.65], [3.16, 5.42, 12.65], [-1.26, 6.82, 14.6], [-1.7, 10.05, 14.66], [-4.5, 7.16, 14.66], [1.72, 3.93, 14.72], [-1.47, 7.02, 16.67], [1.52, 4.12, 16.67], [-2.87, 8.38, 16.67], [0.2, 5.4, 16.67], [3.07, 5.33, 16.67], [0.36, 2.53, 16.67], [1.72, 3.93, 18.62], [-4.5, 7.16, 18.68], [-1.7, 10.05, 18.68], [-1.26, 6.82, 18.74], [1.5, 4.17, 20.68], [-1.43, 7.0, 20.68], [0.1, 5.51, 20.64], [-2.81, 8.25, 20.75], [0.28, 2.45, 20.64], [3.18, 5.41, 20.7], [-1.34, 6.73, 22.64], [-1.62, 10.05, 22.64], [-4.4, 7.09, 22.46], [1.59, 3.93, 22.77], [-1.54, 7.05, 24.68], [1.61, 4.14, 24.67], [-3.12, 8.23, 24.73], [0.54, 5.76, 24.75], [3.19, 5.21, 24.63], [-0.15, 3.03, 24.87], [-0.97, 1.56, 6.61], [-1.67, 3.86, 6.71], [1.12, 7.19, 6.64], [1.54, 9.47, 6.74], [4.32, 6.9, 8.6], [1.3, 9.86, 8.56], [-2.34, 2.86, 8.66], [-0.21, 10.93, 8.5], [-2.96, 5.53, 8.53], [0.45, 8.03, 8.7], [-4.03, 3.92, 10.57], [1.26, 7.1, 10.72], [-1.59, 4.09, 10.66], [-1.05, 1.11, 10.69], [1.33, 9.91, 12.65], [4.32, 7.01, 12.65], [-0.07, 11.27, 12.65], [3.0, 8.28, 12.65], [0.1, 8.22, 12.65], [-2.62, 5.42, 12.65], [4.51, 6.82, 14.6], [-1.53, 4.28, 14.66], [1.27, 7.16, 14.66], [1.54, 9.7, 14.72], [4.31, 7.02, 16.67], [1.34, 9.89, 16.67], [2.9, 8.38, 16.67], [0.03, 11.17, 16.67], [-2.7, 5.33, 16.67], [0.18, 8.3, 16.67], [1.54, 9.7, 18.62], [1.27, 7.16, 18.68], [-1.53, 4.28, 18.68], [4.51, 6.82, 18.74], [1.37, 9.86, 20.7], [-1.29, 1.26, 20.67], [-5.62, 5.5, 20.78], [3.01, 8.28, 20.63], [0.02, 8.28, 20.67], [-2.64, 5.44, 20.61], [-1.09, 1.13, 22.64], [-1.44, 4.25, 22.74], [1.35, 7.11, 22.91], [-3.91, 4.0, 22.78], [-1.18, 1.22, 24.69], [1.3, 9.92, 24.68], [2.61, 7.93, 24.77], [-5.4, 5.59, 24.68], [-2.39, 5.08, 24.81], [-0.04, 8.54, 24.54], [-5.84, 5.71, 44.58], [-2.71, 5.48, 44.59], [0.33, 2.53, 44.15], [-2.4, 2.38, 44.17], [0.27, 2.59, 41.58], [-5.38, 5.27, 41.5], [-2.45, 2.42, 41.49], [-2.32, 5.1, 41.29], [-2.37, 2.36, 38.8], [0.69, 2.17, 38.58], [-2.28, 5.05, 38.58], [-4.99, 4.87, 38.37], [-2.23, 5.02, 35.9], [-1.96, 1.94, 35.68], [-4.93, 4.83, 35.68], [1.1, 1.76, 35.47], [-4.88, 4.79, 33.0], [-1.82, 4.6, 32.78], [1.16, 1.72, 32.78], [-1.55, 1.53, 32.57], [1.22, 1.65, 30.11], [-4.42, 4.32, 29.98], [-1.49, 1.47, 29.92], [-1.32, 4.11, 29.51], [4.2, 7.11, 27.24], [-1.48, 9.84, 26.95], [1.5, 6.97, 26.57], [-3.99, 3.86, 27.04], [-3.04, 8.6, 44.58], [0.09, 8.36, 44.59], [3.13, 5.41, 44.15], [0.4, 5.26, 44.17], [3.07, 5.47, 41.58], [-2.58, 8.15, 41.5], [0.35, 5.31, 41.49], [0.47, 7.99, 41.29], [0.43, 5.25, 38.8], [3.49, 5.06, 38.58], [0.52, 7.94, 38.58], [-2.19, 7.75, 38.37], [0.57, 7.9, 35.9], [0.84, 4.83, 35.68], [-2.14, 7.71, 35.68], [3.9, 4.64, 35.47], [-2.08, 7.68, 33.0], [0.98, 7.49, 32.78], [3.96, 4.6, 32.78], [1.25, 4.41, 32.57], [4.02, 4.53, 30.11], [-1.61, 7.2, 30.03], [1.32, 4.37, 29.89], [1.48, 7.0, 29.55], [1.44, 4.28, 27.18], [-4.27, 6.98, 27.01], [-1.28, 4.1, 26.59], [-1.13, 6.78, 27.13]], "largest_force_eV_per_A": 0.009}, "notes_on_the_results": {"warnings": ["In the slab of KLuS₂, the elements' potentials have shifted from the bulk's by amounts that differ by 0.31 eV, and their mean places its edges.", "The comparison with measurements had no search of the whole zone, and took every spin–orbit shift from r²SCAN, so it doesn't test how the edges of Pb₂ZrTiO₆ are found here."]}, "run_times": ["structure search with the learned potential PET-MAD and D3 (156 atoms): 611 s on 16 vCPUs (AMD EPYC).", "r²SCAN+rVV10 potentials and edges of a bulk crystal in our DFT code (10 atoms): 7 s on 16 vCPUs (AMD EPYC).", "HSE06 band edges of a bulk crystal in our DFT code (10 atoms): 39 s on 16 vCPUs (Intel Xeon).", "r²SCAN+rVV10 potentials and edges of a bulk crystal in our DFT code (4 atoms): 3 s on 16 vCPUs (AMD EPYC).", "HSE06 band edges of a bulk crystal in our DFT code (4 atoms): 24 s on 16 vCPUs (AMD EPYC).", "r²SCAN+rVV10 relaxation of a slab in our DFT code, 3 runs (56 to 156 atoms): 104 to 1,502 s each on 16 vCPUs (AMD EPYC).", "r²SCAN+rVV10 single point of a slab in our DFT code, 3 runs (56 to 156 atoms): 92 to 3,338 s each on 16 vCPUs (AMD EPYC, Intel Xeon).", "r²SCAN+rVV10 relaxation of a slab in our DFT code, 2 runs (100 atoms): 79 to 224 s each on 16 vCPUs (AMD EPYC, Intel Xeon).", "r²SCAN+rVV10 single point of a slab in our DFT code, 2 runs (100 atoms): 65 to 107 s each on 16 vCPUs (AMD EPYC).", "HSE06 band edges of Pb₂ZrTiO₆, at listed points and over the zone, in our DFT code (10 atoms): 21 s on 16 vCPUs (AMD EPYC).", "HSE06 band edges of Pb₂ZrTiO₆ over the zone, without and with spin–orbit coupling, each started from r²SCAN, in our DFT code (10 atoms): 351 s on 16 vCPUs (Intel Xeon).", "HSE06 band edges of KLuS₂, at listed points and over the zone, in our DFT code (4 atoms): 14 s on 16 vCPUs (AMD EPYC)."]}